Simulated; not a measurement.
{"material": "R-3m RbErS₂(10-14) on Fm-3m MgS(100)", "family": "junctions of semiconductors and insulators", "design": {"substrate": "MgS", "film": "RbErS2", "fit": 1}, "method": "One abrupt interface between two stoichiometric slabs in vacuum, at 0 K, with the film strained to the substrate. Indices are on the axes of each space group's standard setting. Each crystal was relaxed beforehand in r²SCAN+rVV10 in VASP. The learned potential PET-MAD ranked its faces and endings, and with D3 chose the arrangement, and but for magnetic metals and some other magnets set the film's thinning and inner displacements and each slab's far face, which DFT holds as they are. r²SCAN+rVV10 in our DFT code (PAW, 480 eV, dipole correction) relaxed up to 6 Å on each side of the interface, and the same atoms of each slab alone, for up to three pairs of endings. The values are those of the pair with the highest work of separation less the cost of its two cuts, which is the potential's less what the bare slabs gain in DFT. Band edges are those of the unstrained bulk crystals in HSE06, plus any spin–orbit shift from r²SCAN in VASP, lined up by the atoms' potentials in each slab's middle, and followed to the interface along any field there.", "check_against_measurements": {"summary": "The valence offsets were compared with published measurements on 103 pairs, whatever face was measured, and the conduction offsets on 40, many of them derived from measured gaps. They were 0.91 and 0.93 eV off (root mean square). Half of the valence offsets were within 0.38 eV, but 19 missed by over 1 eV, and the worst by 3.9 eV. Sorted afterwards, those with a face that is said to be made neutral by a partly filled plane, or with a warning of a field, did no better than predicting no change, and those with a gap of over 6 eV were about 1.2 eV off. The work and the dipole are unchecked. About a fifth of the library was added after this comparison: most of its magnets, ordered alloys and semimetals, every crystal of over 24 atoms, and those with Pr, Nd or a noble gas.", "properties": {"valence offset": {"bar": "missed, with a mean error in a change of 0.92 eV, against a bar of 0.35 and 1.76 for predicting no change", "least_change_taken_as_resolved": "0.95 eV"}, "conduction offset": {"bar": "missed, with a mean error in a change of 0.70 eV, against a bar of 0.35 and 1.42 for predicting no change", "least_change_taken_as_resolved": "0.95 eV"}}}, "known_limit": "Where our DFT code holds a lanthanide's 4f shell in the core, it uses pslibrary's PAW files with an added f projector. That projector was set by agreement with VASP, so a repeat in VASP isn't wholly independent. Our DFT code often warns that a k-mesh, which is shifted off Γ, lacks the crystal's symmetry. For 107 bulk crystals with that warning, the HSE06 gaps were within 0.1 eV of VASP's. Its effect on the slabs is untested.", "warnings": ["The 4f electrons of Er are held in the core, as for a trivalent atom, by pslibrary's PAW files with an added f projector that was set by agreement with VASP.", "Nothing tests how far the two crystals would react in time, or whether this interface could be grown. Other faces, endings or oxygen contents can give very different values."], "substrate": {"formula": "MgS", "space_group": "Fm-3m", "lattice_lengths_A": [5.18, 5.18, 5.18], "face": "(100)", "cells_in_the_ending": 1, "outer_planes_before_relaxing": "MgS, MgS at 2.6 Å", "on_the_relaxed_bare_face": "each element's outermost atom lies at a depth of 0.0 Å for S and 0.2 Å for Mg", "hse06_gap_eV": 3.83, "r2scan_rvv10_gap_without_spin_orbit_coupling_eV": 3.46, "spin_orbit_coupling_included": false, "bare_ionisation_energy_eV": 5.99, "bare_electron_affinity_eV": 2.16}, "film": {"formula": "RbErS2", "space_group": "R-3m", "lattice_lengths_A": [3.999, 3.999, 22.825], "face": "(10-14)", "cells_in_the_ending": 1, "outer_planes_before_relaxing": "RbErS, S at 0.5 Å, RbErS at 3.1 Å", "on_the_relaxed_bare_face": "each element's outermost atom lies at a depth of 0.0 Å for Rb, 0.1 Å for S and 0.5 Å for Er", "note": "The lattice lengths are the unstrained crystal's, and the bare levels the strained film's.", "hse06_gap_eV": 3.16, "r2scan_rvv10_gap_without_spin_orbit_coupling_eV": 2.63, "spin_orbit_coupling_included": true, "bare_ionisation_energy_eV": 5.22, "bare_electron_affinity_eV": 2.06}, "fit": "4 cells of RbErS₂(10-14) on 11 of MgS(100), with [1-210] along [01-3], in 147.6 Å² and 266 atoms; the film is strained by +4.2% and −0.5% in the plane and −0.5% along its normal", "values": {"valence_offset_eV": 0.33, "conduction_offset_eV": -0.34, "work_of_separation_J_per_m2": 0.47, "shortest_distance_across_A": 2.57, "interface_dipole_eV": -0.44, "alignment": "straddling (type I), with the lower conduction edge in RbErS₂ and the higher valence edge in RbErS₂"}, "standard_errors": {}, "definitions": {"valence_offset_eV": "The film's valence edge less the substrate's.", "conduction_offset_eV": "The film's conduction edge less the substrate's.", "work_of_separation_J_per_m2": "The energy to part the interface into two relaxed slabs, with the film still strained.", "shortest_distance_across_A": "The shortest distance between an atom of the substrate and one of the film.", "interface_dipole_eV": "How far joining raises the film's levels against the substrate's, from where a common vacuum level puts them."}, "search": ["the learned potential PET-MAD, with D3's dispersion, relaxed 32 placings, and has a work of separation of 0.50 J/m² for this one", "MgS ends, before relaxing and in one cell of its face, in MgS, MgS at 2.6 Å", "RbErS₂ ends, before relaxing and in one cell of its face, in RbErS, S at 0.5 Å, RbErS at 3.1 Å", "the potential has no spin, and was given Y in place of Er"], "other_endings": [], "bonding": "shortest distance across 2.57 Å (S–Mg, the film's atom first); contacts within 1.17 times their covalent radii and 0.7 Å of both atoms' shortest: S–Mg 2.0 per nm² at 2.57–2.67 Å, Er–S 2.0 per nm² at 2.92–3.14 Å, Rb–Mg 3.4 per nm² at 3.32–3.86 Å, Rb–S 4.7 per nm² at 3.41–3.78 Å, Er–Mg 0.7 per nm² at 3.79 Å", "structure": {"cell_A": [[3.663, 7.326, 0.0], [-14.652, 10.989, 0.0], [0.0, 0.0, 50.4]], "symbols": "Mg S Mg S Mg S Mg S Mg S Mg S Mg S Mg S Mg S Mg S Mg S Mg S Mg S Mg S Mg S Mg S Mg S Mg S Mg S Mg S Mg S Mg S Mg S Mg S Mg S Mg S Mg S Mg S Mg S Mg S Mg S Mg S Mg S Mg S Mg S Mg S Mg S Mg S Mg S Mg S Mg S Mg S Mg S Mg S Mg S Mg S Mg S Mg S Mg S Mg S Mg S Mg S Mg S Mg S Mg S Mg S Mg S Mg S Mg S Mg S Mg S Mg S Mg S Mg S Mg S Mg S Mg S Mg S Mg S Mg S Mg S Mg S Mg S Mg S Mg S Mg S Mg S S Rb Er S S Rb Er S S Rb Er S S Rb Er S S Rb Er S S Rb Er S S Rb Er S S Rb Er S S Rb Er S S Rb Er S S Rb Er S S Rb Er S S Rb Er S S Rb Er S S Rb Er S S Rb Er S S Rb Er S S Rb Er S S Rb Er S S Rb Er S S Rb Er S S Rb Er S S Rb Er S S Rb Er S S Rb Er S S Rb Er S S Rb Er S S Rb Er S", "substrate_atoms": 154, "positions_from_the_learned_potential_A": [[-7.33, 14.65, 7.0], [-9.16, 12.82, 6.81], [-9.16, 12.82, 9.43], [-10.99, 14.65, 9.51], [-10.99, 10.99, 12.07], [-9.16, 12.82, 12.07], [-9.16, 12.82, 14.66], [-7.33, 10.99, 14.66], [-10.99, 10.99, 17.25], [-9.16, 12.82, 17.25], [-9.18, 12.87, 19.85], [-10.98, 11.0, 19.84], [-10.94, 10.98, 22.35], [-9.26, 12.83, 22.61], [-10.99, 10.99, 7.0], [-9.16, 16.48, 6.81], [-9.16, 16.48, 9.43], [-10.99, 18.31, 9.51], [-10.99, 14.65, 12.07], [-9.16, 16.48, 12.07], [-9.16, 16.48, 14.66], [-7.33, 14.65, 14.66], [-10.99, 14.65, 17.25], [-9.16, 16.48, 17.25], [-9.1, 16.47, 19.84], [-10.97, 14.71, 19.88], [-11.04, 14.74, 22.43], [-9.09, 16.57, 22.72], [-3.67, 10.99, 7.0], [-5.5, 9.15, 6.81], [-5.49, 9.16, 9.43], [-7.33, 10.99, 9.51], [-7.33, 7.33, 12.07], [-5.49, 9.16, 12.07], [-5.49, 9.16, 14.66], [-3.66, 7.33, 14.66], [-7.33, 7.33, 17.25], [-5.49, 9.16, 17.25], [-5.5, 9.2, 19.85], [-7.3, 7.3, 19.74], [-7.29, 7.32, 22.14], [-5.56, 9.22, 22.46], [-7.33, 7.32, 7.0], [-5.5, 12.82, 6.81], [-5.49, 12.82, 9.43], [-7.33, 14.65, 9.51], [-7.33, 10.99, 12.07], [-5.49, 12.82, 12.07], [-5.49, 12.82, 14.66], [-3.66, 10.99, 14.66], [-7.33, 10.99, 17.25], [-5.49, 12.82, 17.25], [-5.51, 12.83, 19.87], [-7.36, 11.02, 19.8], [-7.42, 10.96, 22.26], [-5.44, 12.77, 22.5], [-7.33, 10.99, 7.0], [-9.16, 9.15, 6.81], [-9.16, 9.16, 9.43], [-10.99, 10.99, 9.51], [-7.33, 14.65, 12.07], [-9.16, 9.16, 12.07], [-9.16, 9.16, 14.66], [-7.33, 7.33, 14.66], [-7.33, 14.65, 17.25], [-9.16, 9.16, 17.25], [-9.19, 9.11, 19.84], [-7.35, 14.63, 19.92], [-7.28, 14.56, 22.75], [-9.12, 9.08, 22.36], [-0.0, 7.32, 7.0], [-1.83, 5.49, 6.81], [-1.83, 5.49, 9.43], [-3.66, 7.32, 9.51], [-3.66, 3.66, 12.07], [-1.83, 5.49, 12.07], [-1.83, 5.49, 14.66], [-0.0, 3.66, 14.66], [-3.66, 3.66, 17.25], [-1.83, 5.49, 17.25], [-1.86, 5.5, 19.86], [-3.67, 3.63, 19.91], [-3.53, 3.54, 22.63], [-1.91, 5.45, 22.42], [-3.67, 3.66, 7.0], [-1.83, 9.15, 6.81], [-1.83, 9.16, 9.43], [-3.66, 10.99, 9.51], [-3.66, 7.33, 12.07], [-1.83, 9.16, 12.07], [-1.83, 9.16, 14.66], [-0.0, 7.33, 14.66], [-3.66, 7.33, 17.25], [-1.83, 9.16, 17.25], [-1.79, 9.16, 19.82], [-3.66, 7.38, 19.83], [-3.72, 7.42, 22.31], [-1.9, 9.21, 22.69], [-3.67, 7.32, 7.0], [-5.5, 5.49, 6.81], [-5.49, 5.49, 9.43], [-7.33, 7.32, 9.51], [-3.66, 10.99, 12.07], [-5.49, 5.49, 12.07], [-5.49, 5.49, 14.66], [-3.66, 3.66, 14.66], [-3.66, 10.99, 17.25], [-5.49, 5.49, 17.25], [-5.43, 5.48, 19.88], [-3.63, 10.99, 19.85], [-3.61, 11.07, 22.34], [-5.44, 5.58, 22.55], [-10.99, 14.65, 7.0], [-12.82, 12.82, 6.81], [-12.82, 12.82, 9.43], [-0.0, 3.66, 9.51], [0.0, 0.0, 12.07], [-12.82, 12.82, 12.07], [-12.82, 12.82, 14.66], [-10.99, 10.99, 14.66], [0.0, 0.0, 17.25], [-12.82, 12.82, 17.25], [-12.8, 12.85, 19.86], [-10.95, 18.28, 19.79], [-14.57, 11.0, 22.22], [-12.84, 12.88, 22.43], [3.66, 7.32, 7.0], [1.83, 5.49, 6.81], [1.83, 5.49, 9.43], [-0.0, 7.32, 9.51], [0.0, 3.66, 12.07], [1.83, 5.49, 12.07], [1.83, 5.49, 14.66], [-10.99, 14.65, 14.66], [0.0, 3.66, 17.25], [1.83, 5.49, 17.25], [1.8, 5.53, 19.88], [-0.01, 3.66, 19.75], [-0.05, 3.64, 22.15], [1.8, 5.5, 22.54], [-0.0, 3.66, 7.0], [-1.83, 1.83, 6.81], [-1.83, 1.83, 9.43], [-3.66, 3.66, 9.51], [0.0, 7.33, 12.07], [-1.83, 1.83, 12.07], [-1.83, 1.83, 14.66], [3.66, 7.33, 14.66], [0.0, 7.33, 17.25], [-1.83, 1.83, 17.25], [-1.88, 1.78, 19.87], [-0.04, 7.32, 19.91], [-0.14, 7.21, 22.78], [-1.75, 1.72, 22.44], [-6.15, 9.33, 43.54], [-1.35, 4.88, 43.59], [-5.52, 6.74, 43.12], [-2.88, 7.76, 43.14], [-3.58, 10.37, 40.49], [1.26, 5.9, 40.39], [-2.78, 7.71, 40.39], [-2.04, 5.08, 40.18], [-2.83, 7.75, 37.62], [-6.18, 6.91, 37.39], [-2.06, 5.08, 37.39], [0.54, 6.08, 37.16], [-0.25, 8.84, 34.67], [-3.6, 8.01, 34.44], [0.52, 6.17, 34.44], [-6.95, 7.17, 34.22], [0.5, 6.27, 31.73], [-2.85, 5.44, 31.5], [-6.97, 7.26, 31.5], [-4.37, 8.26, 31.27], [-5.17, 10.93, 28.74], [-0.25, 6.48, 28.5], [-4.39, 8.31, 28.5], [-3.6, 5.66, 28.31], [-4.33, 8.28, 25.75], [-5.84, 11.19, 25.49], [-1.77, 9.34, 25.6], [-0.87, 6.83, 25.35], [-4.32, 12.99, 43.54], [0.48, 8.54, 43.59], [-3.69, 10.41, 43.12], [-4.71, 4.09, 43.14], [-5.41, 6.7, 40.49], [-0.57, 2.24, 40.39], [-4.61, 4.05, 40.39], [-0.21, 8.75, 40.18], [-4.66, 4.09, 37.62], [-4.35, 10.58, 37.39], [-0.23, 8.74, 37.39], [-1.29, 2.42, 37.16], [-2.08, 5.18, 34.67], [-5.43, 4.34, 34.44], [-1.31, 2.51, 34.44], [-5.12, 10.83, 34.22], [-1.33, 2.61, 31.73], [-1.02, 9.1, 31.5], [-5.14, 10.93, 31.5], [-2.54, 11.93, 31.27], [-6.98, 7.28, 28.73], [-2.08, 2.81, 28.43], [-2.57, 11.95, 28.5], [-1.79, 9.32, 28.35], [-2.58, 11.97, 25.82], [-7.68, 7.57, 25.42], [-3.62, 5.68, 25.63], [-2.99, 3.17, 25.23], [0.26, 2.0, 43.54], [-9.59, 8.54, 43.59], [-13.77, 10.41, 43.12], [-11.12, 11.42, 43.14], [-11.82, 14.03, 40.49], [-6.98, 9.56, 40.39], [-11.02, 11.37, 40.39], [-10.28, 8.75, 40.18], [-11.07, 11.41, 37.62], [-10.76, 17.9, 37.39], [-10.3, 8.74, 37.39], [-7.7, 9.74, 37.16], [-8.49, 12.5, 34.67], [-11.84, 11.67, 34.44], [-7.72, 9.83, 34.44], [3.12, 7.17, 34.22], [-7.74, 9.93, 31.73], [-11.09, 9.1, 31.5], [3.1, 7.26, 31.5], [-12.61, 11.93, 31.27], [1.23, 3.6, 28.73], [-8.54, 10.11, 28.54], [-12.63, 11.95, 28.51], [-11.9, 9.31, 28.35], [-12.58, 11.98, 25.82], [0.62, 3.85, 25.44], [-9.93, 12.94, 25.64], [-9.36, 10.38, 25.48], [2.09, 5.66, 43.54], [-7.76, 12.21, 43.59], [-11.93, 14.07, 43.12], [-9.29, 15.08, 43.14], [-13.65, 10.37, 40.49], [-5.15, 13.22, 40.39], [-9.19, 15.04, 40.39], [-8.45, 12.41, 40.18], [-9.24, 15.08, 37.62], [-12.59, 14.24, 37.39], [-8.47, 12.4, 37.39], [-5.87, 13.4, 37.16], [-10.32, 8.84, 34.67], [-10.01, 15.33, 34.44], [-5.89, 13.5, 34.44], [1.29, 3.51, 34.22], [-5.91, 13.6, 31.73], [-9.26, 12.76, 31.5], [1.27, 3.6, 31.5], [-10.78, 15.59, 31.27], [3.08, 7.28, 28.73], [-6.64, 13.83, 28.47], [-10.83, 15.61, 28.49], [-10.0, 12.99, 28.36], [-10.81, 15.54, 25.74], [2.42, 7.55, 25.49], [-11.9, 9.35, 25.64], [-7.4, 14.15, 25.31]], "relaxed_positions_A": [[-7.33, 14.65, 7.0], [-9.16, 12.82, 6.81], [-9.16, 12.82, 9.43], [-10.99, 14.65, 9.51], [-10.99, 10.99, 12.07], [-9.16, 12.82, 12.07], [-9.16, 12.82, 14.66], [-7.33, 10.99, 14.66], [-10.99, 10.99, 17.25], [-9.16, 12.82, 17.25], [-9.18, 12.86, 19.88], [-10.99, 11.0, 19.85], [-10.94, 10.97, 22.38], [-9.26, 12.83, 22.62], [-10.99, 10.99, 7.0], [-9.16, 16.48, 6.81], [-9.16, 16.48, 9.43], [-10.99, 18.31, 9.51], [-10.99, 14.65, 12.07], [-9.16, 16.48, 12.07], [-9.16, 16.48, 14.66], [-7.33, 14.65, 14.66], [-10.99, 14.65, 17.25], [-9.16, 16.48, 17.25], [-9.11, 16.47, 19.86], [-10.97, 14.7, 19.89], [-11.03, 14.73, 22.44], [-9.09, 16.57, 22.74], [-3.67, 10.99, 7.0], [-5.5, 9.15, 6.81], [-5.49, 9.16, 9.43], [-7.33, 10.99, 9.51], [-7.33, 7.33, 12.07], [-5.49, 9.16, 12.07], [-5.49, 9.16, 14.66], [-3.66, 7.33, 14.66], [-7.33, 7.33, 17.25], [-5.49, 9.16, 17.25], [-5.5, 9.2, 19.87], [-7.3, 7.3, 19.75], [-7.29, 7.32, 22.15], [-5.56, 9.22, 22.48], [-7.33, 7.32, 7.0], [-5.5, 12.82, 6.81], [-5.49, 12.82, 9.43], [-7.33, 14.65, 9.51], [-7.33, 10.99, 12.07], [-5.49, 12.82, 12.07], [-5.49, 12.82, 14.66], [-3.66, 10.99, 14.66], [-7.33, 10.99, 17.25], [-5.49, 12.82, 17.25], [-5.52, 12.83, 19.88], [-7.36, 11.02, 19.81], [-7.43, 10.96, 22.27], [-5.45, 12.77, 22.51], [-7.33, 10.99, 7.0], [-9.16, 9.15, 6.81], [-9.16, 9.16, 9.43], [-10.99, 10.99, 9.51], [-7.33, 14.65, 12.07], [-9.16, 9.16, 12.07], [-9.16, 9.16, 14.66], [-7.33, 7.33, 14.66], [-7.33, 14.65, 17.25], [-9.16, 9.16, 17.25], [-9.19, 9.11, 19.85], [-7.36, 14.63, 19.91], [-7.29, 14.56, 22.8], [-9.12, 9.07, 22.37], [-0.0, 7.32, 7.0], [-1.83, 5.49, 6.81], [-1.83, 5.49, 9.43], [-3.66, 7.32, 9.51], [-3.66, 3.66, 12.07], [-1.83, 5.49, 12.07], [-1.83, 5.49, 14.66], [0.0, 3.66, 14.66], [-3.66, 3.66, 17.25], [-1.83, 5.49, 17.25], [-1.86, 5.5, 19.86], [-3.67, 3.63, 19.9], [-3.53, 3.54, 22.67], [-1.9, 5.45, 22.41], [-3.67, 3.66, 7.0], [-1.83, 9.15, 6.81], [-1.83, 9.16, 9.43], [-3.66, 10.99, 9.51], [-3.66, 7.33, 12.07], [-1.83, 9.16, 12.07], [-1.83, 9.16, 14.66], [0.0, 7.33, 14.66], [-3.66, 7.33, 17.25], [-1.83, 9.16, 17.25], [-1.79, 9.16, 19.85], [-3.66, 7.38, 19.84], [-3.72, 7.41, 22.33], [-1.91, 9.21, 22.72], [-3.67, 7.32, 7.0], [-5.5, 5.49, 6.81], [-5.49, 5.49, 9.43], [-7.33, 7.32, 9.51], [-3.66, 10.99, 12.07], [-5.49, 5.49, 12.07], [-5.49, 5.49, 14.66], [-3.66, 3.66, 14.66], [-3.66, 10.99, 17.25], [-5.49, 5.49, 17.25], [-5.43, 5.48, 19.89], [-3.64, 11.0, 19.85], [-3.62, 11.06, 22.34], [-5.45, 5.58, 22.54], [-10.99, 14.65, 7.0], [-12.82, 12.82, 6.81], [-12.82, 12.82, 9.43], [-0.0, 3.66, 9.51], [0.0, 0.0, 12.07], [-12.82, 12.82, 12.07], [-12.82, 12.82, 14.66], [-10.99, 10.99, 14.66], [0.0, 0.0, 17.25], [-12.82, 12.82, 17.25], [-12.8, 12.85, 19.87], [-10.95, 18.28, 19.8], [-14.57, 11.0, 22.24], [-12.84, 12.89, 22.43], [3.66, 7.32, 7.0], [1.83, 5.49, 6.81], [1.83, 5.49, 9.43], [-0.0, 7.32, 9.51], [0.0, 3.66, 12.07], [1.83, 5.49, 12.07], [1.83, 5.49, 14.66], [-10.99, 14.65, 14.66], [0.0, 3.66, 17.25], [1.83, 5.49, 17.25], [1.79, 5.53, 19.9], [-0.01, 3.66, 19.75], [-0.06, 3.64, 22.16], [1.8, 5.5, 22.55], [-0.0, 3.66, 7.0], [-1.83, 1.83, 6.81], [-1.83, 1.83, 9.43], [-3.66, 3.66, 9.51], [0.0, 7.33, 12.07], [-1.83, 1.83, 12.07], [-1.83, 1.83, 14.66], [3.66, 7.33, 14.66], [0.0, 7.33, 17.25], [-1.83, 1.83, 17.25], [-1.88, 1.78, 19.88], [-0.04, 7.32, 19.9], [-0.16, 7.2, 22.83], [-1.76, 1.72, 22.45], [-6.11, 9.31, 43.5], [-1.31, 4.86, 43.54], [-5.48, 6.73, 43.08], [-2.84, 7.74, 43.1], [-3.53, 10.35, 40.45], [1.31, 5.88, 40.35], [-2.73, 7.69, 40.35], [-1.99, 5.07, 40.14], [-2.78, 7.73, 37.58], [-6.13, 6.9, 37.35], [-2.01, 5.06, 37.35], [0.59, 6.06, 37.12], [-0.2, 8.82, 34.63], [-3.55, 7.99, 34.4], [0.57, 6.15, 34.4], [-6.9, 7.15, 34.17], [0.55, 6.25, 31.68], [-2.81, 5.42, 31.46], [-6.92, 7.25, 31.45], [-4.32, 8.25, 31.23], [-5.13, 10.91, 28.73], [-0.22, 6.47, 28.51], [-4.37, 8.31, 28.51], [-3.61, 5.66, 28.31], [-4.31, 8.27, 25.77], [-5.83, 11.18, 25.5], [-1.78, 9.35, 25.64], [-0.9, 6.85, 25.37], [-4.27, 12.97, 43.5], [0.52, 8.53, 43.54], [-3.65, 10.39, 43.08], [-4.67, 4.08, 43.1], [-5.37, 6.69, 40.45], [-0.52, 2.22, 40.35], [-4.56, 4.03, 40.35], [-0.16, 8.73, 40.14], [-4.61, 4.07, 37.58], [-4.3, 10.56, 37.35], [-0.18, 8.72, 37.35], [-1.24, 2.4, 37.12], [-2.03, 5.16, 34.63], [-5.39, 4.33, 34.4], [-1.26, 2.49, 34.4], [-5.07, 10.82, 34.17], [-1.29, 2.59, 31.68], [-0.97, 9.08, 31.46], [-5.09, 10.91, 31.45], [-2.49, 11.91, 31.23], [-6.93, 7.26, 28.72], [-2.06, 2.79, 28.44], [-2.57, 11.95, 28.51], [-1.79, 9.33, 28.33], [-2.56, 11.97, 25.84], [-7.68, 7.56, 25.44], [-3.65, 5.69, 25.71], [-3.02, 3.19, 25.25], [0.3, 1.98, 43.5], [-9.55, 8.53, 43.54], [-13.72, 10.39, 43.08], [-11.08, 11.4, 43.1], [-11.78, 14.01, 40.45], [-6.94, 9.54, 40.35], [-10.97, 11.36, 40.35], [-10.23, 8.73, 40.14], [-11.02, 11.4, 37.58], [-10.71, 17.89, 37.35], [-10.25, 8.72, 37.35], [-7.65, 9.72, 37.12], [-8.44, 12.49, 34.63], [-11.8, 11.65, 34.4], [-7.67, 9.82, 34.4], [3.17, 7.15, 34.17], [-7.7, 9.92, 31.68], [-11.05, 9.08, 31.46], [3.15, 7.25, 31.45], [-12.56, 11.91, 31.23], [1.28, 3.59, 28.73], [-8.51, 10.11, 28.53], [-12.61, 11.95, 28.51], [-11.91, 9.31, 28.34], [-12.57, 11.98, 25.84], [0.65, 3.86, 25.45], [-9.95, 12.95, 25.69], [-9.4, 10.4, 25.48], [2.14, 5.65, 43.5], [-7.72, 12.19, 43.54], [-11.89, 14.05, 43.08], [-9.25, 15.06, 43.1], [-13.61, 10.35, 40.45], [-5.1, 13.21, 40.35], [-9.14, 15.02, 40.35], [-8.4, 12.39, 40.14], [-9.19, 15.06, 37.58], [-12.54, 14.22, 37.35], [-8.42, 12.39, 37.35], [-5.82, 13.39, 37.12], [-10.28, 8.82, 34.63], [-9.96, 15.32, 34.4], [-5.84, 13.48, 34.4], [1.34, 3.49, 34.17], [-5.86, 13.58, 31.68], [-9.22, 12.74, 31.46], [1.32, 3.58, 31.45], [-10.73, 15.57, 31.23], [3.12, 7.26, 28.73], [-6.62, 13.81, 28.48], [-10.8, 15.61, 28.5], [-10.0, 12.99, 28.34], [-10.79, 15.54, 25.77], [2.43, 7.55, 25.5], [-11.91, 9.37, 25.68], [-7.43, 14.16, 25.34]], "largest_force_eV_per_A": 0.063}, "notes_on_the_results": {"warnings": ["In the slab of RbErS₂, the elements' potentials have shifted from the bulk's by amounts that differ by 0.36 eV, and their mean places its edges."]}, "run_times": ["structure search with the learned potential PET-MAD and D3 (266 atoms): 355 s on 16 vCPUs (AMD EPYC).", "r²SCAN+rVV10 potentials and edges of a bulk crystal in our DFT code, 2 runs (2 to 4 atoms): 3 to 11 s each on 16 vCPUs (AMD EPYC, Intel Xeon).", "HSE06 band edges of a bulk crystal in our DFT code (2 atoms): 4 s on 16 vCPUs (AMD EPYC).", "HSE06 band edges of a bulk crystal in our DFT code (4 atoms): 19 s on 16 vCPUs (AMD EPYC).", "r²SCAN+rVV10 relaxation of a slab in our DFT code, 3 runs (112 to 266 atoms): 124 to 1,055 s each on 16 vCPUs (AMD EPYC, Intel Xeon).", "r²SCAN+rVV10 single point of a slab in our DFT code, 3 runs (112 to 266 atoms): 101 to 799 s each on 16 vCPUs (AMD EPYC, Intel Xeon)."]}